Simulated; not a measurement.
{"formula": "BaSr4Nb5O15", "space_group": "P4/mmm", "property": "orbital make-up of the electronic states", "method": {"name": "r²SCAN, with Löwdin's projections of the states", "program": "our DFT code", "known_error": "In our tests on 61 crystals, our DFT code and VASP agreed within 0.05 eV on a centre and 1 point on a share nine times in ten, but another choice of orbitals often changes a share by 10 to 60% of itself, and typically moves a centre by 0.1 eV, or by 0.3 for an early metal's d and 0.7 for a metal's p."}, "notes": ["Our DFT code projects the states on free atoms' orbitals, made orthogonal by Löwdin's method, and our own script averages over energy, so counts and shares are approximate.", "A shell's centre is the mean energy of the middle 80% of its filled states, over all its element's atoms, and its marks are the means around their 10% and 90% points. Its count includes its share of the bonds, so a formally empty shell has one too.", "What a shell has below the lowest energy that is counted, as in the 2s bands of N, O and F, is left out, so its count can be short.", "Energies are from the Fermi level, and states are counted down to −12 eV, or −17 for Ba 5p. A shell may have gaps between its marks, so its centre is a mean and needn't be a level. Weight in a distant band can pull a mark far out, and the centre too.", "Densities of states are of both spins, and are converged to about 5%, except beside narrow peaks and in dips. Those at the Fermi level are averaged over about 0.1 eV, so beside a steep edge they take in its tail.", "The rest of the states lies in shells that aren't named, such as most elements' outer s, or in no orbital, as between the atoms. Most metals' empty p shells aren't projected on, so their neighbours' counts and shares take in part of that weight.", "The empty d shells of Ba and Sr are projected on for the shares, and not for the counts.", "The d shells of Ba and Sr are wide enough to take in part of the neighbours' states, so their weight at the Fermi level can be too high.", "These states are calculated without spin–orbit coupling, which would split Ba 5p."], "structure": {"cell": {"a": 4.048, "c": 20.264}, "sites": [["Ba", "1a", 0, 0, 0], ["Sr", "2g", 0, 0, 0.2007], ["Sr", "2g", 0, 0, 0.4002], ["Nb", "1d", 0.5, 0.5, 0.5], ["Nb", "2h", 0.5, 0.5, 0.1021], ["Nb", "2h", 0.5, 0.5, 0.3009], ["O", "1c", 0.5, 0.5, 0], ["O", "2e", 0, 0.5, 0.5], ["O", "2h", 0.5, 0.5, 0.2017], ["O", "2h", 0.5, 0.5, 0.4005], ["O", "4i", 0, 0.5, 0.1037], ["O", "4i", 0, 0.5, 0.3012]], "relaxed_in": "r²SCAN", "starting_structure": "a guess, made by putting other elements into another crystal's structure, and relaxing or resizing it with learned potentials"}, "values": {"filled_shells": {"Ba 5p": {"electrons_per_atom": 5.9, "centre_eV": -14.27, "lower_mark_eV": -14.5, "upper_mark_eV": -12.7}, "Nb 4d": {"electrons_per_atom": 3.0, "centre_eV": -5.5, "lower_mark_eV": -8.3, "upper_mark_eV": -0.3}, "O 2p": {"electrons_per_atom": 5.0, "centre_eV": -6.08, "lower_mark_eV": -8.0, "upper_mark_eV": -4.6}}, "states_at_the_fermi_level_per_eV_per_atom": 0.24, "mean_states_per_eV_per_atom_in_ranges_from_the_fermi_level": {"−1.5 to 0 eV": 0.13, "−0.3 to 0 eV": 0.22, "0 to 0.3 eV": 0.27, "0 to 1.5 eV": 0.46}, "shares_at_the_fermi_level_percent": {"Nb 4d": 81, "O 2p": 13, "Sr 4d": 3, "Ba 5d": 1, "the rest": 2}, "states_at_the_fermi_level_per_eV_per_atom_of_its_element": {"Ba 5d": 0.054, "Sr 4d": 0.044, "Nb 4d": 0.96, "O 2p": 0.053}}, "ground_state": {"method": "r²SCAN", "program": "our DFT code", "energy_above_hull_meV_per_atom": 2, "magnetic_order": "none"}, "notes_on_the_results": {"notes": ["Within 1.5 eV of the Fermi level the density of states, per eV and atom and averaged over about 0.1 eV, is highest (0.87) at +1.35 eV. Unaveraged, it is under 0.002, as in a gap or a very light band, from about −4.04 to −1.19 eV."]}, "run_times": {"this_property": ["Our DFT code, r²SCAN single point with density of states, 2 runs (25 atoms, 243 k-points, 1,024-point k-mesh for the density of states): 31 to 53 s each on 16 vCPUs (AMD EPYC).", "Of these, the runs added for the analysis of the shells (methods run: r²SCAN) used 8.3 vCPU-minutes.", "Of these, the runs added for the analysis of the Fermi level (methods run: r²SCAN) used 14 vCPU-minutes.", "A calculation may also rest on runs that weren't added for it."]}}